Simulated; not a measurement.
{"material": "F-43m NbRuSb(110) on F-43m GaN(110)", "family": "junctions of semiconductors and insulators", "design": {"substrate": "GaN F-43m", "film": "NbRuSb", "fit": 1}, "method": "One abrupt interface between two stoichiometric slabs in vacuum, at 0 K, with the film strained to the substrate. Indices are on the axes of each space group's standard setting. Each crystal was relaxed beforehand in r²SCAN+rVV10 in VASP. The learned potential PET-MAD ranked its faces and endings, and with D3 chose the arrangement, and but for magnetic metals and some other magnets set the film's thinning and inner displacements and each slab's far face, which DFT holds as they are. r²SCAN+rVV10 in our DFT code (PAW, 480 eV, dipole correction) relaxed up to 6 Å on each side of the interface, and the same atoms of each slab alone, for up to three pairs of endings. The values are those of the pair with the highest work of separation less the cost of its two cuts, which is the potential's less what the bare slabs gain in DFT. Band edges are those of the unstrained bulk crystals in HSE06, plus any spin–orbit shift from r²SCAN in VASP, lined up by the atoms' potentials in each slab's middle, and followed to the interface along any field there.", "check_against_measurements": {"summary": "The valence offsets were compared with published measurements on 103 pairs, whatever face was measured, and the conduction offsets on 40, many of them derived from measured gaps. They were 0.91 and 0.93 eV off (root mean square). Half of the valence offsets were within 0.38 eV, but 19 missed by over 1 eV, and the worst by 3.9 eV. Sorted afterwards, those with a face that is said to be made neutral by a partly filled plane, or with a warning of a field, did no better than predicting no change, and those with a gap of over 6 eV were about 1.2 eV off. The work and the dipole are unchecked. About a fifth of the library was added after this comparison: most of its magnets, ordered alloys and semimetals, every crystal of over 24 atoms, and those with Pr, Nd or a noble gas.", "properties": {"valence offset": {"bar": "missed, with a mean error in a change of 0.92 eV, against a bar of 0.35 and 1.76 for predicting no change", "least_change_taken_as_resolved": "0.95 eV"}, "conduction offset": {"bar": "missed, with a mean error in a change of 0.70 eV, against a bar of 0.35 and 1.42 for predicting no change", "least_change_taken_as_resolved": "0.95 eV"}}}, "known_limit": "Our DFT code often warns that a k-mesh, which is shifted off Γ, lacks the crystal's symmetry. For 107 bulk crystals with that warning, the HSE06 gaps were within 0.1 eV of VASP's. Its effect on the slabs is untested.", "warnings": ["Nothing tests how far the two crystals would react in time, or whether this interface could be grown. Other faces, endings or oxygen contents can give very different values."], "caution": "Some of these results are doubtful; see the notes after them.", "substrate": {"formula": "GaN", "space_group": "F-43m", "lattice_lengths_A": [4.497, 4.497, 4.497], "face": "(110)", "cells_in_the_ending": 1, "outer_planes_before_relaxing": "GaN, GaN at 1.6 Å", "on_the_relaxed_bare_face": "each element's outermost atom lies at a depth of 0.0 Å for N and 0.2 Å for Ga", "hse06_gap_eV": 3.0, "r2scan_rvv10_gap_without_spin_orbit_coupling_eV": 2.14, "spin_orbit_coupling_included": true, "bare_ionisation_energy_eV": 6.67, "bare_electron_affinity_eV": 3.66}, "film": {"formula": "NbRuSb", "space_group": "F-43m", "lattice_lengths_A": [6.15, 6.15, 6.15], "face": "(110)", "cells_in_the_ending": 1, "outer_planes_before_relaxing": "NbRuSb, NbRuSb at 2.2 Å", "on_the_relaxed_bare_face": "each element's outermost atom lies at a depth of 0.0 Å for Sb, 0.3 Å for Nb and 0.3 Å for Ru", "note": "The lattice lengths are the unstrained crystal's, and the bare levels the strained film's.", "hse06_gap_eV": 0.99, "r2scan_rvv10_gap_without_spin_orbit_coupling_eV": 0.56, "spin_orbit_coupling_included": true, "bare_ionisation_energy_eV": 4.74, "bare_electron_affinity_eV": 3.75}, "fit": "1 cell of NbRuSb(110) on 2 of GaN(110), with [1-10] along [001], in 28.6 Å² and 81 atoms; the film is strained by +3.4% and +3.4% in the plane and −3.2% along its normal", "values": {"valence_offset_eV": 1.5, "conduction_offset_eV": -0.51, "work_of_separation_J_per_m2": 2.22, "shortest_distance_across_A": 2.15, "interface_dipole_eV": -0.43, "alignment": "straddling (type I), with the lower conduction edge in NbRuSb and the higher valence edge in NbRuSb"}, "standard_errors": {}, "definitions": {"valence_offset_eV": "The film's valence edge less the substrate's.", "conduction_offset_eV": "The film's conduction edge less the substrate's.", "work_of_separation_J_per_m2": "The energy to part the interface into two relaxed slabs, with the film still strained.", "shortest_distance_across_A": "The shortest distance between an atom of the substrate and one of the film.", "interface_dipole_eV": "How far joining raises the film's levels against the substrate's, from where a common vacuum level puts them."}, "search": ["the learned potential PET-MAD, with D3's dispersion, relaxed 32 placings, and has a work of separation of 2.31 J/m² for this one", "GaN ends, before relaxing and in one cell of its face, in GaN, GaN at 1.6 Å", "NbRuSb ends, before relaxing and in one cell of its face, in NbRuSb, NbRuSb at 2.2 Å"], "other_endings": [], "bonding": "shortest distance across 2.15 Å (Nb–N, the film's atom first); contacts within 1.17 times their covalent radii and 0.7 Å of both atoms' shortest: Nb–N 3.5 per nm² at 2.15 Å, Ru–N 3.5 per nm² at 2.21 Å, Ru–Ga 3.5 per nm² at 2.49 Å, Sb–Ga 3.5 per nm² at 2.74 Å", "structure": {"cell_A": [[0.0, 4.497, 0.0], [-6.359, 0.0, 0.0], [0.0, 0.0, 53.76]], "symbols": "Ga N Ga N Ga N Ga N Ga N Ga N Ga N Ga N Ga N Ga N Ga N Ga N Ga N Ga N Ga N Ga N Ga N Ga N Ga N Ga N Ga N Ga N Ga N Ga N Nb Ru Sb Nb Ru Sb Nb Ru Sb Nb Ru Sb Nb Ru Sb Nb Ru Sb Nb Ru Sb Nb Ru Sb Nb Ru Sb Nb Ru Sb Nb Ru Sb", "substrate_atoms": 48, "positions_from_the_learned_potential_A": [[-1.59, 2.47, 6.85], [-6.36, 3.36, 6.62], [-3.18, 0.02, 8.18], [-1.59, 1.12, 8.22], [-1.59, 2.26, 9.83], [-3.18, 3.38, 9.8], [-3.18, 0.0, 11.39], [-1.59, 1.12, 11.39], [-1.59, 2.25, 12.98], [-3.18, 3.37, 12.98], [-0.0, 0.0, 14.57], [-1.59, 1.12, 14.57], [-1.59, 2.25, 16.16], [-0.0, 3.37, 16.16], [-3.18, 0.0, 17.75], [-1.59, 1.12, 17.75], [-1.59, 2.25, 19.33], [-3.18, 3.37, 19.35], [-3.19, 4.49, 20.92], [-1.6, 1.11, 20.94], [-1.61, 2.24, 22.51], [-3.16, 3.38, 22.54], [-3.16, 0.05, 24.1], [-1.55, 1.2, 24.21], [-4.77, 2.47, 6.85], [-3.18, 3.36, 6.62], [-6.36, 0.02, 8.18], [-4.77, 1.12, 8.22], [-4.77, 2.26, 9.83], [-6.36, 3.38, 9.8], [0.0, 0.0, 11.39], [-4.77, 1.12, 11.39], [-4.77, 2.25, 12.98], [0.0, 3.37, 12.98], [-3.18, 0.0, 14.57], [-4.77, 1.12, 14.57], [-4.77, 2.25, 16.16], [-3.18, 3.37, 16.16], [0.0, 0.0, 17.75], [-4.77, 1.12, 17.75], [-4.77, 2.25, 19.32], [-0.0, 3.37, 19.33], [-6.36, 0.02, 20.89], [-4.76, 1.13, 20.91], [-4.77, 2.26, 22.5], [-0.03, 3.33, 22.43], [-0.04, 4.38, 24.03], [-4.82, 1.01, 23.93], [-0.15, 2.59, 46.88], [-5.09, 0.35, 46.85], [-3.49, 2.6, 47.14], [-3.48, 0.35, 45.03], [-1.79, 2.59, 44.97], [-0.37, 0.34, 44.88], [-0.24, 2.59, 42.84], [-5.01, 0.34, 42.84], [-3.49, 2.59, 42.88], [-3.44, 0.34, 40.76], [-1.83, 2.59, 40.76], [-0.31, 0.35, 40.76], [-0.26, 2.59, 38.66], [-5.01, 0.34, 38.66], [-3.49, 2.59, 38.66], [-3.44, 0.34, 36.55], [-1.83, 2.59, 36.55], [-0.31, 0.35, 36.55], [-0.26, 2.59, 34.45], [-5.01, 0.34, 34.45], [-3.49, 2.59, 34.45], [-3.44, 0.34, 32.34], [-1.83, 2.59, 32.34], [-0.31, 0.35, 32.34], [-0.27, 2.58, 30.24], [-5.02, 0.36, 30.24], [-3.49, 2.62, 30.26], [-3.47, 0.41, 28.21], [-1.85, 2.54, 28.12], [-0.32, 0.28, 28.12], [-0.61, 2.23, 25.79], [-5.09, 0.57, 26.06], [-3.67, 2.78, 26.23]], "relaxed_positions_A": [[-1.59, 2.47, 6.85], [-6.36, 3.36, 6.62], [-3.18, 0.02, 8.18], [-1.59, 1.12, 8.22], [-1.59, 2.26, 9.83], [-3.18, 3.38, 9.8], [-3.18, 0.0, 11.39], [-1.59, 1.12, 11.39], [-1.59, 2.25, 12.98], [-3.18, 3.37, 12.98], [0.0, 0.0, 14.57], [-1.59, 1.12, 14.57], [-1.59, 2.25, 16.16], [0.0, 3.37, 16.16], [-3.18, 0.0, 17.75], [-1.59, 1.12, 17.75], [-1.58, 2.24, 19.34], [-3.17, 3.36, 19.33], [-3.17, 4.49, 20.92], [-1.58, 1.1, 20.93], [-1.58, 2.23, 22.51], [-3.14, 3.36, 22.5], [-3.12, 0.01, 24.09], [-1.53, 1.2, 24.19], [-4.77, 2.47, 6.85], [-3.18, 3.36, 6.62], [-6.36, 0.02, 8.18], [-4.77, 1.12, 8.22], [-4.77, 2.26, 9.83], [-6.36, 3.38, 9.8], [0.0, 0.0, 11.39], [-4.77, 1.12, 11.39], [-4.77, 2.25, 12.98], [0.0, 3.37, 12.98], [-3.18, 0.0, 14.57], [-4.77, 1.12, 14.57], [-4.77, 2.25, 16.16], [-3.18, 3.37, 16.16], [0.0, 0.0, 17.75], [-4.77, 1.12, 17.75], [-4.76, 2.25, 19.33], [0.01, 3.37, 19.33], [-6.34, 0.0, 20.91], [-4.75, 1.12, 20.92], [-4.74, 2.24, 22.53], [0.01, 3.32, 22.47], [-0.01, 4.42, 24.03], [-4.76, 0.98, 23.96], [-0.23, 2.65, 46.96], [-5.16, 0.4, 46.93], [-3.57, 2.66, 47.22], [-3.55, 0.41, 45.11], [-1.86, 2.65, 45.05], [-0.44, 0.4, 44.96], [-0.32, 2.65, 42.91], [-5.08, 0.4, 42.91], [-3.56, 2.65, 42.96], [-3.51, 0.4, 40.84], [-1.91, 2.65, 40.84], [-0.39, 0.4, 40.84], [-0.33, 2.65, 38.73], [-5.09, 0.4, 38.73], [-3.57, 2.65, 38.74], [-3.51, 0.4, 36.63], [-1.91, 2.65, 36.63], [-0.39, 0.4, 36.63], [-0.33, 2.65, 34.52], [-5.09, 0.4, 34.52], [-3.57, 2.65, 34.53], [-3.51, 0.4, 32.42], [-1.91, 2.65, 32.42], [-0.39, 0.4, 32.42], [-0.34, 2.63, 30.3], [-5.09, 0.42, 30.31], [-3.56, 2.68, 30.33], [-3.57, 0.47, 28.23], [-1.92, 2.59, 28.19], [-0.39, 0.34, 28.22], [-0.67, 2.26, 25.85], [-5.22, 0.71, 26.1], [-3.67, 2.89, 26.24]], "largest_force_eV_per_A": 0.067}, "notes_on_the_results": {"warnings": ["The slab of NbRuSb carries a field, by which its levels are put 0.18 eV lower at the interface than in its middle. The values are less sure for that.", "The joined cell has next to no gap in r²SCAN, so the offsets depend on how the states there are filled."]}, "run_times": ["structure search with the learned potential PET-MAD and D3 (81 atoms): 130 s on 16 vCPUs (AMD EPYC).", "r²SCAN+rVV10 potentials and edges of a bulk crystal in our DFT code, 2 runs (2 to 3 atoms): 6 to 7 s each on 16 vCPUs (AMD EPYC, Intel Xeon).", "HSE06 band edges of a bulk crystal in our DFT code, 2 runs (2 to 3 atoms): 4 to 9 s each on 16 vCPUs (AMD EPYC).", "r²SCAN+rVV10 relaxation of a slab in our DFT code, 3 runs (33 to 81 atoms): 44 to 981 s each on 16 vCPUs (Intel Xeon).", "r²SCAN+rVV10 single point of a slab in our DFT code, 3 runs (33 to 81 atoms): 31 to 146 s each on 16 vCPUs (AMD EPYC, Intel Xeon)."]}